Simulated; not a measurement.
{"formula": "Li2ThI6", "space_group": "P-31c", "property": "orbital make-up of the electronic states", "method": {"name": "r²SCAN+rVV10, with Löwdin's projections of the states", "program": "our DFT code", "known_error": "In our tests on 61 crystals, our DFT code and VASP agreed within 0.05 eV on a centre and 1 point on a share nine times in ten, but another choice of orbitals often changes a share by 10 to 60% of itself, and typically moves a centre by 0.1 eV, or by 0.3 for an early metal's d and 0.7 for a metal's p."}, "notes": ["Our DFT code projects the states on free atoms' orbitals, made orthogonal by Löwdin's method, and our own script averages over energy, so counts and shares are approximate.", "A shell's centre is the mean energy of the middle 80% of its filled states, over all its element's atoms, and its marks are the means around their 10% and 90% points. Its count includes its share of the bonds, so a formally empty shell has one too.", "Energies are from the valence-band top, and states are counted down to −12 eV, or −17 for Th 6d and I 5p. A shell may have gaps between its marks, so its centre is a mean and needn't be a level. Weight in a distant band can pull a mark far out, and the centre too.", "The shares of the highest filled and the lowest empty state are means over any states that are degenerate with them. Those within 0.3 eV can differ, since a flatter band nearby can outweigh that state.", "In reality the 5f states of Th are much changed by spin–orbit coupling and by correlation, which are left out, so their figures are only a rough guide.", "The rest of the states lies in shells that aren't named, such as most elements' outer s, or in no orbital, as between the atoms. Most metals' empty p shells aren't projected on, so their neighbours' counts and shares take in part of that weight.", "The d shell of Th is wide enough to take in part of the neighbours' states, so its weight in the filled states can be too high.", "The f shell of Th is empty in the free atom, so its count is mixed in from other states, and its weight in the filled states depends much on the projection.", "r²SCAN puts the empty f levels of Th too low, so their share of the lowest empty states can be too high.", "These states are calculated without spin–orbit coupling, which would split I 5p, Th 5f and Th 6d.", "The remaining notes are on the crystal's structure and ground state.", "The gap of a halide in r²SCAN+rVV10 is typically 25 to 35% too narrow, by our tests.", "With spin–orbit coupling a gap in r²SCAN+rVV10 is usually too narrow, so it needn't be nearer the real one than the gap without."], "values": {"filled_shells": {"Th 6d": {"electrons_per_atom": 2.3, "centre_eV": null, "lower_mark_eV": null, "upper_mark_eV": -0.8}, "Th 5f": {"electrons_per_atom": 0.6, "centre_eV": -0.7, "lower_mark_eV": -2.9, "upper_mark_eV": -0.2}, "I 5p": {"electrons_per_atom": 5.3, "centre_eV": -1.17, "lower_mark_eV": -2.4, "upper_mark_eV": -0.2}}, "shares_within_0.3_eV_of_the_valence_band_top_percent": {"I 5p": 95, "Th 5f": 3, "Th 6d": 1, "the rest": 1}, "shares_within_0.3_eV_of_the_conduction_band_bottom_percent": {"Th 5f": 83, "Th 6d": 9, "I 5p": 5, "the rest": 4}, "shares_of_the_highest_filled_state_percent": {"I 5p": 91, "Th 5f": 8, "the rest": 1}, "shares_of_the_lowest_empty_state_percent": {"Th 5f": 88, "Th 6d": 7, "I 5p": 1, "the rest": 4}}, "structure": {"cell": {"a": 7.434, "c": 13.926}, "sites": [["Li", "2a", 0, 0, 0.25], ["Li", "2c", "1/3", "2/3", 0.25], ["Th", "2d", "2/3", "1/3", 0.25], ["I", "12i", 0.0068, 0.3334, 0.1247]], "relaxed_in": "r²SCAN+rVV10", "starting_structure": "a guess, made by putting other elements into another crystal's structure, and relaxing or resizing it with learned potentials"}, "ground_state": {"method": "r²SCAN+rVV10", "program": "our DFT code", "energy_above_hull_meV_per_atom": 0, "magnetic_order": "none"}, "notes_on_the_results": {"notes": ["Part of Th 6d lies far down, among the s bands, which pull its lower mark down to −10.5 eV, and can pull its centre too, which comes out at −2.62 eV, so neither is given as a value."]}, "run_times": {"this_property": ["Our DFT code, r²SCAN+rVV10 single point with density of states (18 atoms, 48 k-points, 324-point k-mesh for the density of states): 74 s on 16 vCPUs (Intel Xeon)."]}}